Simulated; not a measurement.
{"formula": "Fr3IF2", "space_group": "Immm", "property": "orbital make-up of the electronic states", "method": {"name": "r²SCAN+rVV10, with Löwdin's projections of the states", "program": "our DFT code", "known_error": "In our tests on 61 crystals, our DFT code and VASP agreed within 0.05 eV on a centre and 1 point on a share nine times in ten, but another choice of orbitals often changes a share by 10 to 60% of itself, and typically moves a centre by 0.1 eV, or by 0.3 for an early metal's d and 0.7 for a metal's p."}, "notes": ["Our DFT code projects the states on free atoms' orbitals, made orthogonal by Löwdin's method, and our own script averages over energy, so counts and shares are approximate.", "A shell's centre is the mean energy of the middle 80% of its filled states, over all its element's atoms, and its marks are the means around their 10% and 90% points. Its count includes its share of the bonds, so a formally empty shell has one too.", "What a shell has below the lowest energy that is counted, as in the 2s bands of N, O and F, is left out, so its count can be short.", "Energies are from the valence-band top, and states are counted down to −12 eV. A shell may have gaps between its marks, so its centre is a mean and needn't be a level. Weight in a distant band can pull a mark far out, and the centre too.", "The shares of the highest filled and the lowest empty state are means over any states that are degenerate with them. Those within 0.3 eV can differ, since a flatter band nearby can outweigh that state.", "These states are calculated without spin–orbit coupling, which would split I 5p.", "The remaining notes are on the crystal's structure and ground state.", "Nearly all the compounds of Fr from which the hull is built are copies of like elements' compounds, so a missing competing phase is likelier than usual.", "The gap of a halide in r²SCAN+rVV10 is typically 25 to 35% too narrow, by our tests.", "With spin–orbit coupling a gap in r²SCAN+rVV10 is usually too narrow, so it needn't be nearer the real one than the gap without."], "caution": "Some of these results are doubtful; see the notes after them.", "values": {"filled_shells": {"I 5p": {"electrons_per_atom": 5.7, "centre_eV": -0.27, "lower_mark_eV": -0.6, "upper_mark_eV": -0.1}, "F 2p": {"electrons_per_atom": 5.8, "centre_eV": -1.19, "lower_mark_eV": -2.3, "upper_mark_eV": -0.8}}, "shares_within_0.3_eV_of_the_valence_band_top_percent": {"I 5p": 91, "F 2p": 3, "the rest": 6}, "shares_within_0.3_eV_of_the_conduction_band_bottom_percent": {"I 5p": 1, "the rest": 98}, "shares_of_the_highest_filled_state_percent": {"I 5p": 93, "F 2p": 3, "the rest": 4}, "shares_of_the_lowest_empty_state_percent": {"the rest": 100}}, "structure": {"cell": {"a": 5.166, "b": 6.036, "c": 14.973}, "sites": [["Fr", "2a", 0, 0, 0], ["Fr", "4j", 0.5, 0, 0.2871], ["I", "2c", 0.5, 0.5, 0], ["F", "4i", 0, 0, 0.1935]], "relaxed_in": "r²SCAN+rVV10", "starting_structure": "a guess, made by putting other elements into another crystal's structure, with its cell estimated from like compounds, by learned potentials and a fit to DFT's volumes"}, "ground_state": {"method": "r²SCAN+rVV10", "program": "our DFT code", "energy_above_hull_meV_per_atom": 30, "magnetic_order": "none"}, "notes_on_the_results": {"notes": ["The rest of the states lies in shells that aren't named, such as most elements' outer s, or in no orbital, as between the atoms. At the conduction-band bottom it is so large that the named shells are a poor description. Most metals' empty p shells aren't projected on, so their neighbours' counts and shares take in part of that weight."]}, "run_times": {"this_property": ["Our DFT code, r²SCAN+rVV10 single point with density of states (6 atoms, 5×5×5 k-mesh, 12×12×12 k-mesh for the density of states): 31 s on 16 vCPUs (Intel Xeon)."]}}